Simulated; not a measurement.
{"formula": "Y4ZnSn3", "space_group": "Pmm2", "property": "Bader charges", "method": {"name": "r²SCAN, with Bader's analysis of the density", "program": "our DFT code", "known_error": "In our tests on over 100 crystals, our DFT code's and VASP's mean charges of an element differed by 0.01 e in the median, and by about 0.3 e at most, in perchlorates, where our DFT code's match a calculation with all the electrons."}, "notes": ["Sites are numbered by element in the order of the structure's list, and are given only where an element's atoms differ by 0.05 e or more.", "A Bader charge is not an oxidation state: in a salt it's usually smaller, and in an alloy it also counts how the atoms share the space.", "Our own script averages the atoms' charges, and gives any maximum of the density on a bond between two like atoms of a non-metal or metalloid to those atoms.", "Electrons between the atoms, as in an electride, count as an atom's unless the density has a maximum there.", "The values leave out spin–orbit coupling."], "caution": "The crystal's structure or ground state is in some doubt; see the notes after the results.", "structure": {"cell": {"a": 4.269, "b": 4.437, "c": 11.315}, "sites": [["Y", "1a", 0, 0, 0], ["Y", "1b", 0, 0.5, 0.512], ["Y", "1c", 0.5, 0, 0.2823], ["Y", "1d", 0.5, 0.5, 0.7803], ["Zn", "1a", 0, 0, 0.7247], ["Sn", "1b", 0, 0.5, 0.2385], ["Sn", "1c", 0.5, 0, 0.5669], ["Sn", "1d", 0.5, 0.5, 0.0538]], "relaxed_in": "r²SCAN", "starting_structure": "a guess, made by putting other elements into a known structure and scaling its cell"}, "values": {"mean_charges_e": {"Y": 1.55, "Zn": -1.31, "Sn": -1.63}, "charges_of_unlike_sites_e": {"Sn1": -1.53, "Sn2": -1.76, "Sn3": -1.59}, "mean_basin_volumes_Å3": {"Y": 18.4, "Zn": 29.5, "Sn": 37.1}}, "ground_state": {"method": "r²SCAN", "program": "our DFT code", "energy_above_hull_meV_per_atom": 63, "magnetic_order": "ferromagnetic", "kind_of_order_is_decided_in_this_method": false}, "notes_on_the_results": {"notes": ["The remaining notes are on the crystal's structure and ground state.", "The magnetic order is undecided, since a rougher run with opposed spins, which are slight within the atomic spheres, ended near or below parallel spins and wasn't followed up. DFT often gives a metal weak moments that the real one lacks, so this one's may not be real."]}, "run_times": {"this_property": ["Our DFT code, r²SCAN single point with Bader charges (8 atoms, 384 k-points, spin-polarised): 51 s on 16 vCPUs (AMD EPYC)."]}}